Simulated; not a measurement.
{"formula": "Ba5Sb2P", "space_group": "Pnma", "property": "magnetic ground state among collinear orders", "method": {"name": "r²SCAN+rVV10", "program": "dft", "known_error": "On insulators without a U in our tests, it told rightly whether a magnet has a net moment or is an antiferromagnet in 124 of 135, missed measured ordered moments by 0.4 μB on average, and gave an order to 9 of 22 that really have none. Its competing phases and elements may have used any of our builds. Put on one zero, their energies agreed within 0.13 meV per atom in nine of ten, but about one magnetic run in fifty ended in another state."}, "notes": ["The moments are spins alone, and a site's is that within a sphere whose radius is about 0.4 of its atom's shortest bond.", "A label such as Ba1 counts that element's sites, in the structure's order.", "The values leave out spin–orbit coupling."], "caution": "Some of these results are doubtful; see the notes after them.", "structure": {"cell": {"a": 13.679, "b": 10.322, "c": 9.02}, "sites": [["Ba", "4c", 0.0006, 0.25, 0.048], ["Ba", "4c", 0.1996, 0.25, 0.6416], ["Ba", "4c", 0.2886, 0.25, 0.1647], ["Ba", "8d", 0.0744, 0.531, 0.3138], ["Sb", "8d", 0.1719, 0.0079, 0.9322], ["P", "4c", 0.0108, 0.25, 0.4312]], "relaxed_in": "r²SCAN+rVV10", "starting_structure": "a guess, made by putting other elements into another crystal's structure, and relaxing or resizing it with learned potentials"}, "values": {"magnetic_order": "antiferromagnetic", "kind_of_order_is_decided_in_this_method": true, "net_moment_μB_per_formula_unit": 0.0, "site_moments_μB": {"Ba1": [0.06, -0.06], "Ba2": [0.04, -0.04], "Ba4": [0.05, -0.05], "P": [0.01, -0.01]}, "list_of_orders": [{"order": "the ground state's order (spins opposed in half of the Ba1–Ba4 pairs at 3.90 Å, half of the Ba4–Ba4 pairs at 3.98 Å, half of the Ba2–Ba4 pairs at 4.48 Å, none of the Ba1–Ba4 pairs at 6.58 Å, half at 6.63 Å and half of the Ba2–Ba2 pairs at 6.99 Å)", "energy_meV_per_magnetic_atom": -4.2}, {"order": "spins opposed in half of the Ba1–Ba4 pairs at 3.90 Å, half of the Ba4–Ba4 pairs at 3.98 Å, all of the Ba1–Ba4 pairs at 6.58 Å and half at 6.63 Å", "energy_meV_per_magnetic_atom": -3.7}, {"order": "spins opposed in all of the Ba1–Ba4 pairs at 3.90 Å, none of the Ba4–Ba4 pairs at 3.98 Å, none of the Ba2–Ba4 pairs at 4.48 Å, half of the Ba1–Ba4 pairs at 6.58 Å and half at 6.63 Å", "energy_meV_per_magnetic_atom": -3.4}, {"order": "parallel spins", "energy_meV_per_magnetic_atom": 0}]}, "ground_state": {"method": "r²SCAN+rVV10", "program": "dft", "energy_above_hull_meV_per_atom": 0}, "notes_on_the_results": {"notes": ["By their coarse meshes of k-points, the list's energies can be several meV off.", "Learned potentials relaxed some other structures of this formula and put them higher, and DFT didn't calculate them, so one may still be lower.", "Spins are opposed in half of the Ba1–Ba4 pairs at 3.90 Å and in half of the Ba4–Ba4 pairs at 3.98 Å. Each spin is spread over several atoms or lies between them. The spin density's absolute value adds up to 0.91 μB per formula unit, and the moments within atomic spheres, without their signs, to 0.21. The state that counts as parallel spins has a net moment of 1.00 μB per formula unit.", "This is the lowest state found from 28 collinear starts. The list's distances and energies, per magnetic atom, are from rougher runs with fewer k-points, on the structure relaxed from parallel spins. With the two compared states relaxed and with the full k-points, this state lies 1.6 meV per magnetic atom below parallel spins. Most of the moment lies outside the spheres of the atoms that count as magnetic, so these energies aren't couplings between those atoms' spins. The list leaves out the starts that lost their opposed spins, or that were compared only on other k-points, and some higher states. On the structure relaxed from parallel spins, this order lies 1.6 meV per magnetic atom below them with the full k-points, and 1.5 below them with a finer mesh. The atoms that count as magnetic here are 4/5 of the Ba.", "The ground state's band edges weren't searched for again with spin–orbit coupling, so its gap with that may be too wide."]}}